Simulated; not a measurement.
{"subject": "Diffusion of Mo in place of Al, with one Al vacancy, along the Σ3 (111)[1-10] symmetric tilt boundary of IrAl (CsCl type)", "series": ["Vacancies, alone or with a guest, diffusing along the Σ3 (111)[1-10] symmetric tilt boundary of IrAl (CsCl type), in which the moving element changes", "Diffusion of Mo in place of Al, with one Al vacancy, along grain boundaries of IrAl (CsCl type), in which the boundary changes"], "method": "Plane-wave PAW r²SCAN, at a cutoff of 570 eV, with no spin–orbit coupling, zero-point energy, tunnelling or entropy. The periodic cell has 128 sites and one defect, 8.5 Å from its images. Its size is fixed, as are the atoms at its second boundary, 14.5 Å away. The perfect crystal's cell has 128 sites, and meshes that are about as dense. A learned potential proposed the defect's forms and the hops between them, some of several atoms at once, within about 4.5 Å of the boundary. An optimiser of ours then relaxed on r²SCAN's forces the forms that might be lowest, and the forms and saddles of the lowest routes, aiming at 0.03 eV/Å, on 6 k-points and with a Gaussian smearing of 0.25 eV. Those runs had no spin. It passed by those of the host's hops that the potential, corrected by the case's DFT results, put about 0.3 eV or more under their route's top. Hops in which atoms pass from site to site in a ring round the cell, or that take an antisite about half its width from the rest of the defect, were left out. Each relaxed hop was traced from end to end, in steps that move no atom by more than about 1 Å, so a short one may have no points but its ends and its top. No frequencies were calculated. Each energy is a single point on 32 k-points, with a search for lower electronic states, extrapolated from a smearing of 0.15 eV. There the program solves a few k-points and interpolates to the rest, and the search's trials take a coarser mesh. The other methods are such single points on r²SCAN's deciding structures, on 32 k-points, scaled to their own volume of IrAl: PBEsol (330 eV, lengths × 0.9984) and RPBE (330 eV, lengths × 1.0128). Lengths, charges and moments are r²SCAN's. A route is a chain of hops that carries Mo on without end, at least partly along the named direction, and its migration barrier is its highest point over that defect's lowest form. A guest and its vacancy or extra atom travel together, within about half the cell's width, so routes on which they part are left out. Of the host's atoms only Al was sent from site to site, so forms and routes with antisites weren't sought, though any that turned up count. They could raise or lower the barrier. Each migration barrier counts from the lowest state in its own cell, so where the boundary binds the mover it can have a higher one than the crystal and still carry more.", "known_errors": "In random cases without a gap, a second search, twice as hard and on another potential, changed the easiest direction's value by 0.03 eV on average (2% of the mean value), and by over 0.1 eV in 4 of 32, and the other direction's by 0.02 eV on average (1% of the mean value), and by over 0.1 eV in 3 of 32. In tests, mostly of metals' grain boundaries, a new search in a cell of about twice the area changed the easiest direction's value by 0.15 eV on average (8% of the mean value), and by over 0.1 eV in 7 of 12, and the other direction's by 0.13 eV on average (6% of the mean value), and by over 0.1 eV in 3 of 11. One ordered boundary or interface at 0 K isn't a real one, which is more disordered and has many routes. Perfect IrAl is barely stable against vacancies, and in r²SCAN slightly unstable. ", "lab_check": "Too few measurements could be compared to pass or fail our migration barriers in conducting compounds. The mean error of r²SCAN was 1.56 eV for 3 loosely measured activation energies of guests in films of TiN (205% of their size, with all of ours too high). Such measurements disagree widely, and a film may have open gaps between its grains.", "clean_boundary": {"method": "r²SCAN", "crystal": "CsCl type", "sigma": 3, "disorientation_deg": 60.0, "energy_J_m2": 1.556, "excess_volume_A": 0.63, "work_of_separation_J_m2": 3.53, "roomiest_hole_radius_A": 2.11, "roomiest_hole_radius_in_the_bulk_A": 1.67, "repeat_in_coincidence_cells": 1, "found_by": "A search of 949 trials on interatomic potentials, ranked by the learned PET-MAD, varied the grains' slide, the boundary's number of atoms and its repeat, at the crystal's composition. r²SCAN relaxed the lowest candidates, and this is the lowest of those that ended soundly, or the simplest that ties with it."}, "doubts": ["Some of these results are doubtful; see the notes after them."], "in_the_perfect_crystal": [{"defect": "Mo in place of Al, with one Al vacancy", "searched": {"PET-MAD": {"starts": 20, "forms": 5, "paths": 5}, "r²SCAN": {"forms": 4, "paths": 1}}, "forms": [{"form": "A", "Mo": {"neighbours_A": {"Ir": [2.57, 2.57, 2.57, 2.57, 2.66, 2.66, 2.66, 2.66], "Al": [3.0, 3.0, 3.0, 3.0, 3.1]}, "next_atom_beyond_those_A": 4.16, "Voronoi_volume_A3": 14.0, "from_the_nearest_Al_site_A": 0.08, "Bader_charge_e": 1.04, "moment_muB": 0.97}, "emptiest_Al_site_before_it_was_emptied": {"neighbours_A": {"Ir": [2.59, 2.59, 2.59, 2.59, 2.59, 2.59, 2.59, 2.59], "Al": [2.99, 2.99, 2.99, 2.99, 2.99, 2.99]}, "next_atom_beyond_those_A": 4.23, "Voronoi_volume_A3": 13.4}, "nearest_atom_to_that_site_now_A": 2.59, "Mo_to_that_A": 2.91, "over_the_lowest_form_eV": {"r²SCAN": 0.0}}], "main_hops": [{"hop": 1, "between_forms": ["A", "A"], "atoms_that_move_A": [["Mo", 2.84]], "Mo_at_the_top": {"neighbours_A": {"Ir": [2.4, 2.4, 2.41, 2.41]}, "next_atom_beyond_those_A": 3.3, "Voronoi_volume_A3": 18.2, "Bader_charge_e": 1.0, "moment_muB": 1.42}, "top_over_its_two_ends_eV": {"r²SCAN": [3.76, 3.76]}, "top_over_the_lowest_form_eV": {"r²SCAN": 3.76}}], "lowest_route_in_any_direction": {"hops_in_a_repeat": 5, "repeat_A": 2.99, "highest_hop": 1, "migration_barrier_eV": {"r²SCAN": 3.76, "PBEsol": 3.75, "RPBE": 3.37}}}], "at_the_boundary": [{"defect": "Mo in place of Al, with one Al vacancy", "searched": {"PET-MAD": {"starts": 47, "forms": 27, "paths": 42}, "r²SCAN": {"forms": 6, "paths": 3}}, "forms": [{"form": "A", "Mo": {"height_A": 0.09, "neighbours_A": {"Ir": [2.69, 2.69, 2.7, 2.74, 2.77, 2.77, 2.86, 3.02], "Al": [3.12, 3.12, 3.16, 3.18, 3.18, 3.19]}, "next_atom_beyond_those_A": 4.22, "Voronoi_volume_A3": 17.2, "from_the_nearest_Al_site_A": 0.09, "Bader_charge_e": 1.09}, "emptiest_Al_site_before_it_was_emptied": {"height_A": 3.79, "neighbours_A": {"Ir": [2.5, 2.58, 2.58, 2.58, 2.59, 2.6, 2.6, 2.6], "Al": [2.98, 2.98, 2.98, 3.05, 3.05, 3.05]}, "next_atom_beyond_those_A": 4.22, "Voronoi_volume_A3": 13.3}, "nearest_atom_to_that_site_now_A": 2.43, "Mo_to_that_A": 4.42, "over_the_lowest_form_eV": {"r²SCAN": 0.0}}, {"form": "B", "Mo": {"height_A": 0.12, "neighbours_A": {"Ir": [2.64, 2.65, 2.65, 2.78, 2.78, 2.78, 2.85, 3.05], "Al": [3.1, 3.1, 3.1, 3.21, 3.21, 3.21]}, "next_atom_beyond_those_A": 4.23, "Voronoi_volume_A3": 17.0, "from_the_nearest_Al_site_A": 0.12, "Bader_charge_e": 1.14}, "emptiest_Al_site_before_it_was_emptied": {"height_A": 1.96, "neighbours_A": {"Ir": [2.53, 2.53, 2.53, 2.65, 2.65, 2.65, 2.7], "Al": [3.05, 3.05, 3.05, 3.13, 3.13, 3.13]}, "next_atom_beyond_those_A": 3.92, "Voronoi_volume_A3": 15.2}, "nearest_atom_to_that_site_now_A": 2.6, "Mo_to_that_A": 5.22, "over_the_lowest_form_eV": {"r²SCAN": 0.05}}, {"form": "C", "Mo": {"height_A": 0.09, "neighbours_A": {"Ir": [2.64, 2.68, 2.68, 2.69, 2.71, 2.81, 2.81, 2.85, 3.0], "Al": [3.09, 3.09, 3.16, 3.16, 3.38]}, "next_atom_beyond_those_A": 4.06, "Voronoi_volume_A3": 16.2, "from_the_nearest_Al_site_A": 0.1, "Bader_charge_e": 1.11}, "emptiest_Al_site_before_it_was_emptied": {"height_A": 1.96, "neighbours_A": {"Ir": [2.53, 2.53, 2.53, 2.65, 2.65, 2.65, 2.7], "Al": [3.05, 3.05, 3.05, 3.13, 3.13, 3.13]}, "next_atom_beyond_those_A": 3.92, "Voronoi_volume_A3": 15.2}, "nearest_atom_to_that_site_now_A": 1.5, "Mo_to_that_A": 3.11, "host_atoms_well_off_their_sites": 1, "over_the_lowest_form_eV": {"r²SCAN": 0.13}}, {"form": "D", "Mo": {"height_A": 0.64, "neighbours_A": {"Ir": [2.52, 2.52, 2.55, 2.94, 2.94], "Al": [2.72, 2.78, 2.78]}, "next_atom_beyond_those_A": 3.23, "Voronoi_volume_A3": 18.1, "from_the_nearest_Al_site_A": 1.33, "Bader_charge_e": 0.75}, "emptiest_Al_site_before_it_was_emptied": {"height_A": 0.0, "neighbours_A": {"Ir": [2.76, 2.76, 2.76, 2.76, 2.76, 2.76, 2.97, 2.97], "Al": [3.13, 3.13, 3.13, 3.13, 3.13, 3.13]}, "next_atom_beyond_those_A": 4.23, "Voronoi_volume_A3": 17.4}, "nearest_atom_to_that_site_now_A": 2.35, "Mo_to_that_A": 2.35, "over_the_lowest_form_eV": {"r²SCAN": 0.93}}], "main_hops": [{"hop": 1, "between_forms": ["D", "C"], "atoms_that_move_A": [["Mo", 2.37], ["Ir", 2.31]], "Mo_at_the_top": {"height_A": 0.35, "neighbours_A": {"Ir": [2.38, 2.51, 2.51, 2.67, 2.67, 2.8], "Al": [2.74]}, "next_atom_beyond_those_A": 3.37, "Voronoi_volume_A3": 17.4, "Bader_charge_e": 1.02}, "top_over_its_two_ends_eV": {"r²SCAN": [1.21, 2.0]}, "top_over_the_lowest_form_eV": {"r²SCAN": 2.14}}], "lowest_route_along_[1-10]": {"hops_in_a_repeat": 12, "repeat_A": {"[1-10]": 2.12, "[11-2]": 3.67}, "highest_hop": 1, "migration_barrier_eV": {"r²SCAN": 2.14, "PBEsol": 2.09, "RPBE": 1.85}}, "lowest_route_along_[11-2]": {"hops_in_a_repeat": 12, "repeat_A": {"[1-10]": 2.12, "[11-2]": 3.67}, "highest_hop": 1, "migration_barrier_eV": {"r²SCAN": 2.14, "PBEsol": 2.09, "RPBE": 1.85}}}], "result": {"in the perfect crystal": {"migration_barrier_eV": {"r²SCAN": 3.76, "PBEsol": 3.75, "RPBE": 3.37}}, "along [1-10]": {"migration_barrier_eV": {"r²SCAN": 2.14, "PBEsol": 2.09, "RPBE": 1.85}}, "along [11-2]": {"migration_barrier_eV": {"r²SCAN": 2.14, "PBEsol": 2.09, "RPBE": 1.85}}, "segregation_energy_eV_negative_if_bound": {"r²SCAN": -0.78, "PBEsol": -0.83, "RPBE": -0.72}, "easiest_direction_less_the_perfect_crystal_eV": {"r²SCAN": -1.62, "PBEsol": -1.66, "RPBE": -1.52}, "with_the_segregation_energy_counted": {"about": "That difference plus the segregation energy is the change in the activation energy of the flux that this defect carries, while it's dilute and in equilibrium with the perfect crystal. A strongly bound one soon fills its sites, and then gains less. Another defect may carry more.", "easiest_direction_less_the_perfect_crystal_eV": {"r²SCAN": -2.4, "PBEsol": -2.49, "RPBE": -2.24}, "agreement": "The methods agree on the sign. In r²SCAN, PBEsol and RPBE that flux has a lower activation energy along the boundary. They span 0.25 eV, or 10% of the largest."}, "log10_rates": {"about": "The common logarithm of (kT/h) exp(−E/kT), per second, with that migration barrier as E. The prefactor is assumed, and entropies and correlation are left out, so it may be off by a few powers of ten. It's for a defect that is already there.", "at_100_C": {"easiest direction": {"r²SCAN": -16.0, "PBEsol": -15.3, "RPBE": -12.1, "spread": 3.9}, "perfect crystal": {"r²SCAN": -37.9, "PBEsol": -37.8, "RPBE": -32.6, "spread": 5.3}}, "at_400_C": {"easiest direction": {"r²SCAN": -2.9, "PBEsol": -2.5, "RPBE": -0.7, "spread": 2.2}, "perfect crystal": {"r²SCAN": -15.0, "PBEsol": -14.9, "RPBE": -12.1, "spread": 2.9}}}}, "structures": {"of": "Mo in place of Al, with one Al vacancy, at the boundary, relaxed in r²SCAN", "cell_A": [[8.4672, 0.0, 0.0], [4.2336, 7.3328, 0.0], [0.0, 0.0, 28.9184]], "boundary_at_z_A": 14.46, "symbols": "Ir Ir Ir Ir Ir Ir Ir Ir Al Al Al Al Al Al Al Al Al Al Al Al Ir Ir Ir Ir Ir Ir Ir Ir Ir Ir Ir Ir Ir Ir Ir Ir Ir Ir Ir Ir Ir Ir Ir Ir Ir Ir Ir Ir Ir Ir Ir Ir Ir Ir Ir Ir Ir Ir Ir Ir Ir Ir Ir Ir Ir Ir Ir Ir Ir Ir Ir Ir Ir Ir Ir Ir Al Al Al Al Al Al Al Al Al Al Al Al Al Al Al Al Al Al Al Al Al Al Al Al Al Al Al Al Al Al Al Al Al Al Al Al Al Al Al Al Al Al Al Al Al Al Al Al Al Al Mo", "lowest_form_A": [[3.18, 3.06, 1.29], [3.18, 3.06, 27.63], [5.29, 6.72, 1.29], [5.29, 6.72, 27.63], [7.41, 3.06, 1.29], [7.41, 3.06, 27.63], [9.53, 6.72, 1.29], [9.53, 6.72, 27.63], [3.18, 0.61, 0.0], [1.06, 1.83, 1.96], [1.06, 1.83, 26.96], [5.29, 4.28, 0.0], [3.18, 5.5, 1.96], [3.18, 5.5, 26.96], [7.41, 0.61, 0.0], [5.29, 1.83, 1.96], [5.29, 1.83, 26.96], [9.53, 4.28, 0.0], [7.41, 5.5, 1.96], [7.41, 5.5, 26.96], [3.18, 0.61, 2.98], [1.06, 1.84, 4.66], [3.18, 3.07, 6.38], [3.18, 0.62, 8.09], [1.06, 1.84, 9.81], [3.18, 3.07, 11.51], [3.18, 0.66, 13.1], [3.18, 0.64, 15.68], [3.18, 3.05, 17.39], [1.06, 1.83, 19.1], [3.18, 0.61, 20.82], [3.18, 3.05, 22.53], [1.06, 1.83, 24.25], [3.18, 0.61, 25.94], [5.29, 4.28, 2.97], [3.18, 5.5, 4.65], [5.29, 6.72, 6.38], [5.29, 4.29, 8.08], [3.18, 5.51, 9.77], [5.31, 6.73, 11.52], [5.26, 4.25, 13.16], [5.26, 4.25, 15.74], [5.3, 6.71, 17.4], [3.18, 5.5, 19.1], [5.29, 4.28, 20.82], [5.29, 6.72, 22.53], [3.18, 5.5, 24.25], [5.29, 4.28, 25.94], [7.41, 0.61, 2.97], [5.29, 1.84, 4.66], [7.41, 3.06, 6.38], [7.41, 0.61, 8.08], [5.29, 1.84, 9.81], [7.41, 3.07, 11.54], [7.41, 0.63, 13.19], [7.41, 0.61, 15.71], [7.41, 3.06, 17.4], [5.29, 1.83, 19.1], [7.41, 0.61, 20.82], [7.41, 3.05, 22.53], [5.29, 1.83, 24.25], [7.41, 0.61, 25.94], [9.52, 4.28, 2.97], [7.41, 5.5, 4.66], [9.53, 6.72, 6.38], [9.53, 4.29, 8.07], [7.41, 5.51, 9.81], [9.51, 6.73, 11.52], [9.57, 4.26, 13.16], [9.56, 4.25, 15.74], [9.52, 6.72, 17.39], [7.41, 5.5, 19.1], [9.53, 4.28, 20.82], [9.53, 6.72, 22.53], [7.41, 5.5, 24.25], [9.52, 4.28, 25.94], [3.18, 3.06, 3.79], [3.18, 0.61, 5.53], [1.06, 1.84, 7.25], [3.18, 3.01, 8.99], [1.08, 1.82, 12.41], [1.06, 1.82, 16.4], [3.18, 0.61, 18.21], [3.18, 3.05, 19.93], [1.06, 1.83, 21.67], [3.18, 0.61, 23.42], [3.18, 3.05, 25.13], [5.29, 6.72, 3.79], [5.3, 4.28, 5.5], [3.18, 5.51, 7.23], [5.33, 6.76, 9.01], [5.29, 4.29, 10.66], [3.18, 5.52, 12.4], [5.34, 6.7, 14.39], [3.18, 5.5, 16.4], [5.29, 4.27, 18.23], [5.29, 6.72, 19.93], [3.18, 5.5, 21.67], [5.29, 4.28, 23.42], [5.29, 6.72, 25.13], [7.41, 3.06, 3.8], [7.41, 0.62, 5.5], [5.29, 1.84, 7.25], [7.41, 3.06, 9.01], [7.41, 0.61, 10.67], [5.28, 1.82, 12.41], [7.42, 3.11, 14.41], [5.3, 1.82, 16.4], [7.41, 0.61, 18.22], [7.41, 3.05, 19.93], [5.29, 1.83, 21.67], [7.41, 0.61, 23.42], [7.41, 3.05, 25.13], [9.52, 6.72, 3.79], [9.52, 4.28, 5.5], [7.41, 5.51, 7.25], [9.49, 6.75, 9.01], [9.53, 4.29, 10.66], [7.41, 5.53, 12.43], [9.49, 6.7, 14.39], [7.41, 5.49, 16.37], [9.53, 4.27, 18.23], [9.53, 6.72, 19.93], [7.41, 5.5, 21.67], [9.53, 4.28, 23.42], [9.53, 6.72, 25.13], [3.18, 3.04, 14.37]], "top_of_the_easiest_route_A": [[3.18, 3.06, 1.29], [3.18, 3.06, 27.63], [5.29, 6.72, 1.29], [5.29, 6.72, 27.63], [7.41, 3.06, 1.29], [7.41, 3.06, 27.63], [9.53, 6.72, 1.29], [9.53, 6.72, 27.63], [3.18, 0.61, 0.0], [1.06, 1.83, 1.96], [1.06, 1.83, 26.96], [5.29, 4.28, 0.0], [3.18, 5.5, 1.96], [3.18, 5.5, 26.96], [7.41, 0.61, 0.0], [5.29, 1.83, 1.96], [5.29, 1.83, 26.96], [9.53, 4.28, 0.0], [7.41, 5.5, 1.96], [7.41, 5.5, 26.96], [3.18, 0.61, 2.97], [1.06, 1.84, 4.67], [3.18, 3.06, 6.38], [3.2, 0.62, 8.08], [1.08, 1.84, 9.83], [3.19, 3.07, 11.58], [3.36, 0.5, 13.12], [3.11, 0.6, 15.76], [3.17, 3.05, 17.39], [1.03, 1.82, 19.11], [3.16, 0.61, 20.83], [3.17, 3.05, 22.53], [1.05, 1.83, 24.25], [3.17, 0.61, 25.94], [5.3, 4.28, 2.97], [3.18, 5.5, 4.67], [5.31, 6.73, 6.38], [5.3, 4.28, 8.09], [3.21, 5.51, 9.8], [5.33, 6.74, 11.51], [5.29, 4.28, 13.22], [5.3, 4.28, 15.74], [5.27, 6.7, 17.42], [3.16, 5.5, 19.1], [5.28, 4.27, 20.83], [5.28, 6.72, 22.53], [3.17, 5.5, 24.25], [5.29, 4.28, 25.94], [7.41, 0.61, 2.98], [5.3, 1.84, 4.67], [7.42, 3.06, 6.38], [7.42, 0.62, 8.11], [5.32, 1.86, 9.8], [7.44, 3.08, 11.51], [8.68, 1.35, 13.37], [7.31, 0.55, 15.62], [7.38, 3.05, 17.42], [5.28, 1.82, 19.1], [7.39, 0.6, 20.82], [7.4, 3.05, 22.53], [5.28, 1.83, 24.25], [7.4, 0.61, 25.94], [9.53, 4.28, 2.97], [7.42, 5.5, 4.66], [9.54, 6.73, 6.38], [9.55, 4.29, 8.08], [7.42, 5.51, 9.77], [9.61, 6.77, 11.45], [9.52, 4.49, 13.12], [9.48, 4.23, 15.76], [9.51, 6.71, 17.39], [7.39, 5.49, 19.11], [9.51, 4.27, 20.83], [9.52, 6.72, 22.53], [7.4, 5.5, 24.25], [9.52, 4.28, 25.94], [3.18, 3.06, 3.79], [3.18, 0.62, 5.5], [1.07, 1.84, 7.27], [3.19, 3.06, 9.01], [3.2, 0.64, 10.65], [0.96, 1.78, 16.46], [3.16, 0.61, 18.24], [3.16, 3.05, 19.91], [1.04, 1.82, 21.68], [3.17, 0.61, 23.42], [3.17, 3.05, 25.13], [5.3, 6.73, 3.79], [5.3, 4.28, 5.5], [3.2, 5.51, 7.24], [5.31, 6.74, 8.99], [5.3, 4.28, 10.7], [3.22, 5.58, 12.48], [5.36, 6.63, 14.54], [3.14, 5.48, 16.35], [5.26, 4.26, 18.24], [5.27, 6.71, 19.94], [3.16, 5.49, 21.67], [5.28, 4.27, 23.42], [5.29, 6.72, 25.13], [7.42, 3.06, 3.79], [7.42, 0.62, 5.51], [5.31, 1.84, 7.24], [7.43, 3.06, 8.99], [7.48, 0.65, 10.85], [5.38, 1.83, 12.48], [7.37, 3.16, 14.54], [5.26, 1.82, 16.35], [7.38, 0.59, 18.16], [7.39, 3.04, 19.94], [5.28, 1.82, 21.67], [7.4, 0.61, 23.41], [7.4, 3.05, 25.13], [9.53, 6.73, 3.79], [9.54, 4.28, 5.5], [7.42, 5.51, 7.23], [9.55, 6.74, 8.97], [9.56, 4.28, 10.65], [7.34, 5.46, 12.44], [9.46, 6.68, 14.54], [7.39, 5.49, 16.41], [9.52, 4.27, 18.24], [9.51, 6.71, 19.93], [7.4, 5.49, 21.68], [9.52, 4.27, 23.42], [9.52, 6.72, 25.13], [2.17, 2.48, 14.11]]}, "notes_on_the_results": {"doubts": ["For Mo in place of Al, with one Al vacancy, in the perfect crystal: the final single point at its lowest form is magnetic, which lowers it by 0.20 eV in r²SCAN, 0.05 eV in PBEsol and 0.08 eV in RPBE, and it wasn't relaxed in that state.", "For Mo in place of Al, with one Al vacancy, in the perfect crystal: the final single point at its highest point in any direction is magnetic, which lowers it by 0.31 eV in r²SCAN, 0.09 eV in PBEsol and 0.16 eV in RPBE, and it wasn't relaxed in that state."]}, "run_times": ["search for forms and paths on the learned potential PET-MAD (127 atoms): 437 s on 16 vCPUs (Intel Xeon).", "force constants on the learned potential PET-MAD, from which DFT's optimiser starts, 4 runs (127 atoms): 44 to 77 s each on 8 vCPUs (AMD EPYC).", "r²SCAN relaxations of forms, paths and saddles in the DFT code, 4 runs (127 atoms): 32 to 75 s each on one H100.", "search for forms and paths on the learned potential PET-MAD, 6 runs (127 atoms): 2 to 185 s each on 8 vCPUs (AMD EPYC, Intel Xeon).", "r²SCAN single point, with a search for lower electronic states, in the DFT code, 7 runs (127 atoms): 41 to 62 s each on one H100.", "PBEsol stresses of the perfect crystal, for its lattice, in the DFT code (2 atoms): 8 s on 16 vCPUs (AMD EPYC).", "PBEsol single point, with a search for lower electronic states, in the DFT code, 5 runs (127 atoms): 19 to 38 s each on one H100.", "RPBE stresses of the perfect crystal, for its lattice, in the DFT code (2 atoms): 8 s on 16 vCPUs (AMD EPYC).", "RPBE single point, with a search for lower electronic states, in the DFT code, 5 runs (127 atoms): 18 to 23 s each on one H100.", "r²SCAN single point, with a search for lower electronic states, in the DFT code (128 atoms): 44 s on one H200.", "PBEsol single point, with a search for lower electronic states, in the DFT code (128 atoms): 16 s on one H200.", "RPBE single point, with a search for lower electronic states, in the DFT code (128 atoms): 17 s on one H200.", "r²SCAN relaxations of forms, paths and saddles in the DFT code, 4 runs (127 atoms): 361 to 652 s each on 8 vCPUs (AMD EPYC, AMD EPYC 9755, Intel Xeon 6975P-C).", "r²SCAN single point, with a search for lower electronic states, in the DFT code (128 atoms): 322 s on 16 vCPUs (AMD EPYC).", "PBEsol single point, with a search for lower electronic states, in the DFT code (128 atoms): 93 s on 16 vCPUs (AMD EPYC).", "RPBE single point, with a search for lower electronic states, in the DFT code (128 atoms): 83 s on 16 vCPUs (AMD EPYC)."]}